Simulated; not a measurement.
{"formula": "KAu2F7", "space_group": "C2/c", "property": "Bader charges", "method": {"name": "r²SCAN, with Bader's analysis of the density", "program": "our DFT code", "known_error": "In our tests on over 100 crystals, our DFT code's and VASP's mean charges of an element differed by 0.01 e in the median, and by about 0.3 e at most, in perchlorates, where our DFT code's match a calculation with all the electrons."}, "notes": ["Sites are numbered by element in the order of the structure's list, and are given only where an element's atoms differ by 0.05 e or more.", "A Bader charge is not an oxidation state: in a salt it's usually smaller, and in an alloy it also counts how the atoms share the space.", "Our own script averages the atoms' charges, and gives any maximum of the density on a bond between two like atoms of a non-metal or metalloid to those atoms.", "The values leave out spin–orbit coupling.", "The remaining notes are on the crystal's structure and ground state.", "In our tests on compounds of Rh, Ir, Pd, Pt or Au with oxygen or a halogen, the gap in r²SCAN was typically 30 to 50% narrower than HSE06's, which may itself be too wide.", "With spin–orbit coupling a gap in r²SCAN is usually too narrow, so it needn't be nearer the real one than the gap without."], "caution": "The crystal's structure or ground state is in some doubt; see the notes after the results.", "values": {"mean_charges_e": {"K": 0.93, "Au": 1.55, "F": -0.58}, "charges_of_unlike_sites_e": {"F1": -0.54, "F2": -0.56, "F3": -0.59, "F4": -0.59}, "mean_basin_volumes_Å3": {"K": 20.0, "Au": 17.8, "F": 15.5}}, "structure": {"cell": {"a": 10.484, "b": 9.325, "c": 7.337, "beta": 109.67}, "sites": [["K", "4e", 0, 0.1726, 0.25], ["Au", "8f", 0.1799, 0.4174, 0.8603], ["F", "4e", 0, 0.6795, 0.25], ["F", "8f", 0.1427, 0.0039, 0.0317], ["F", "8f", 0.0995, 0.4186, 0.4388], ["F", "8f", 0.2627, 0.2513, 0.7905]], "relaxed_in": "r²SCAN", "starting_structure": "a guess, made by putting other elements into another crystal's structure, and relaxing or resizing it with learned potentials"}, "ground_state": {"method": "r²SCAN", "program": "our DFT code", "energy_above_hull_meV_per_atom": 15, "magnetic_order": "none"}, "notes_on_the_results": {"notes": ["The basins leave out 3% of the cell, where the density is under 0.001 electrons per bohr³.", "The remaining notes are on the crystal's structure and ground state.", "The crystal's relaxation moved far from the starting structure."]}, "run_times": {"this_property": ["Our DFT code, r²SCAN single point with Bader charges (20 atoms, 120 k-points): 17 s on 16 vCPUs (Intel Xeon)."]}}